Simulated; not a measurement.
{"material": "amorphous Si₅₈Y₃₁Al₁₁ oxide", "family": "silicate, aluminate and oxynitride glasses", "design": {"Al": 11, "Mg": 0, "Sr": 0, "La": 0, "Y": 31, "Sc": 0, "Ta": 0, "Ti": 0, "nitrogen": 0}, "nominal_atomic_percent": {"Si": 20.79, "Y": 11.11, "Al": 3.94, "O": 64.16}, "method": "One small cell of this glass, which a learned potential quenched from the melt. r²SCAN in the DFT code relaxed the atoms without spin, in a cell whose volume the potential had set, and HSE06 was run on the result. A gap lies between a cell's highest filled and lowest empty levels at Γ, so tail and defect states count. The formation energy is from the elements' crystals and O₂ and N₂ molecules, with no correction. The quench is many orders of magnitude faster than any real melt's, and the glass has no hydrogen or pores, so a deposited film may be denser or lighter. This composition may crystallise or unmix when it is really melted.", "check_against_measurements": "None of these values has been checked against measurements.", "atoms_in_the_cell": {"Al": 3, "O": 52, "Si": 17, "Y": 9}, "shows_crystalline_order": false, "formation_energy_ev_per_atom": -3.212, "r2scan_gap_ev": 4.551, "hse06_gap_ev": 5.65, "relaxation": {"converged": true, "steps": 7, "energy_change_ev": -0.1, "largest_force_left_ev_per_angstrom": 0.027}, "structure_from_the_learned_potential": {"cubic_cell_side_angstrom": 10.406, "positions_angstrom": {"Al": [[7.257, 8.375, 0.961], [3.174, 0.029, 5.022], [4.733, 6.074, 3.707]], "O": [[7.612, 3.653, 0.943], [6.398, 5.366, 3.52], [2.02, 0.009, 8.533], [2.94, 6.603, 9.994], [2.957, 8.902, 6.001], [5.378, 10.071, 9.213], [10.322, 9.16, 7.345], [4.502, 7.409, 2.623], [7.293, 1.326, 9.974], [1.255, 4.102, 4.947], [10.238, 1.265, 7.918], [7.58, 9.694, 7.764], [9.417, 6.457, 8.39], [8.438, 7.746, 6.245], [1.879, 6.674, 4.737], [10.074, 5.521, 0.346], [8.24, 3.429, 8.852], [7.545, 7.79, 3.626], [4.681, 3.761, 6.553], [9.552, 5.404, 5.956], [7.045, 8.001, 9.677], [8.414, 1.534, 3.255], [1.157, 5.222, 2.58], [9.03, 5.619, 2.874], [4.44, 6.74, 5.354], [5.131, 2.223, 2.325], [9.579, 2.806, 5.662], [1.417, 0.524, 5.91], [2.177, 0.578, 3.514], [8.691, 0.025, 5.667], [0.251, 7.571, 1.882], [5.137, 5.271, 9.413], [6.094, 9.357, 1.838], [2.697, 6.764, 7.334], [8.724, 9.251, 1.264], [6.591, 2.305, 5.376], [0.928, 10.115, 1.335], [3.942, 4.231, 1.091], [4.563, 9.759, 3.961], [4.118, 1.209, 5.893], [2.498, 4.149, 9.465], [0.666, 3.984, 7.611], [3.506, 4.857, 3.694], [3.498, 9.649, 1.514], [9.857, 2.252, 0.183], [9.913, 9.617, 3.484], [7.276, 6.641, 1.325], [5.257, 8.037, 7.781], [5.94, 1.751, 7.757], [4.678, 2.09, 10.08], [7.24, 5.677, 7.412], [2.655, 1.768, 1.155]], "Si": [[7.575, 6.37, 2.92], [8.805, 9.218, 6.747], [6.374, 8.901, 8.54], [8.662, 6.301, 6.964], [4.138, 2.611, 1.15], [2.947, 7.311, 5.789], [1.978, 5.199, 3.972], [5.804, 1.261, 9.312], [4.637, 9.004, 2.547], [8.328, 2.62, 10.302], [0.856, 0.116, 7.375], [3.681, 5.111, 10.13], [5.213, 2.287, 6.287], [10.177, 9.115, 1.978], [0.093, 4.076, 6.098], [10.314, 5.969, 1.879], [2.334, 0.315, 1.92]], "Y": [[7.62, 9.945, 3.616], [3.301, 8.585, 8.637], [7.75, 5.477, 9.788], [8.197, 1.933, 7.116], [10.399, 1.195, 4.296], [6.925, 3.053, 3.124], [1.038, 5.758, 8.912], [5.102, 5.687, 7.265], [1.199, 2.282, 9.4]]}}, "structure_relaxed_by_dft": {"cubic_cell_side_angstrom": 10.406, "positions_angstrom": {"Al": [[7.259, 8.386, 0.965], [3.166, 0.025, 5.028], [4.72, 6.074, 3.685]], "O": [[7.606, 3.632, 0.948], [6.386, 5.362, 3.5], [2.017, 10.392, 8.51], [2.957, 6.615, 9.995], [2.943, 8.901, 6.043], [5.414, 10.083, 9.201], [10.337, 9.155, 7.323], [4.494, 7.39, 2.584], [7.323, 1.33, 9.964], [1.266, 4.112, 4.972], [10.241, 1.259, 7.922], [7.605, 9.703, 7.752], [9.386, 6.445, 8.406], [8.426, 7.739, 6.26], [1.869, 6.688, 4.733], [10.056, 5.501, 0.366], [8.255, 3.443, 8.856], [7.53, 7.78, 3.643], [4.65, 3.748, 6.511], [9.575, 5.413, 5.969], [7.08, 8.025, 9.677], [8.42, 1.54, 3.232], [1.139, 5.224, 2.589], [9.005, 5.602, 2.889], [4.419, 6.743, 5.334], [5.124, 2.21, 2.351], [9.585, 2.815, 5.674], [1.406, 0.536, 5.9], [2.179, 0.594, 3.506], [8.701, 0.033, 5.664], [0.21, 7.568, 1.881], [5.149, 5.268, 9.389], [6.09, 9.358, 1.854], [2.702, 6.757, 7.331], [8.699, 9.292, 1.343], [6.578, 2.29, 5.384], [0.921, 10.12, 1.347], [3.978, 4.23, 1.073], [4.52, 9.722, 3.966], [4.124, 1.166, 5.934], [2.502, 4.167, 9.455], [0.651, 3.982, 7.635], [3.49, 4.856, 3.695], [3.489, 9.646, 1.529], [9.865, 2.251, 0.195], [9.941, 9.607, 3.517], [7.292, 6.653, 1.324], [5.3, 8.028, 7.778], [5.947, 1.805, 7.779], [4.707, 2.082, 10.107], [7.236, 5.647, 7.369], [2.658, 1.771, 1.151]], "Si": [[7.563, 6.376, 2.924], [8.824, 9.215, 6.726], [6.402, 8.914, 8.535], [8.661, 6.293, 6.972], [4.154, 2.609, 1.163], [2.939, 7.312, 5.784], [1.968, 5.21, 3.981], [5.831, 1.277, 9.318], [4.632, 8.99, 2.544], [8.338, 2.635, 10.297], [0.856, 0.119, 7.363], [3.693, 5.118, 10.116], [5.202, 2.275, 6.286], [10.176, 9.119, 2.002], [0.099, 4.076, 6.116], [10.284, 5.961, 1.896], [2.339, 0.317, 1.917]], "Y": [[7.65, 9.943, 3.584], [3.328, 8.57, 8.574], [7.692, 5.472, 9.773], [8.189, 1.936, 7.1], [10.401, 1.214, 4.269], [6.937, 3.063, 3.129], [1.024, 5.767, 8.942], [5.093, 5.662, 7.219], [1.174, 2.294, 9.382]]}}, "run_times": ["a learned potential's quench at 7 K/ps in LAMMPS, 4 melts to a run, 4 runs (399 atoms): 3,624 to 4,069 s each on 4 vCPUs (AMD EPYC).", "a learned potential's quench of 6 small cells in LAMMPS (81 atoms): 342 s on 4 vCPUs (AMD EPYC).", "r²SCAN relaxation, 6 runs (78 to 81 atoms): 40 to 54 s each on 16 vCPUs (Intel Xeon).", "r²SCAN single point, 6 runs (78 to 81 atoms): 8 to 14 s each on 16 vCPUs (Intel Xeon).", "HSE06 single point, 6 runs (78 to 81 atoms): 18 to 33 s each on 16 vCPUs (Intel Xeon)."]}